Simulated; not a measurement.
{"material": "Pm-3m NdZn(110) on Fd-3m La₂Hf₂O₇(110)", "family": "metals on semiconductors and insulators", "design": {"substrate": "La2Hf2O7", "film": "NdZn", "fit": 1}, "method": "One abrupt interface between two stoichiometric slabs in vacuum, at 0 K, with the film strained to the substrate. Indices are on the axes of each space group's standard setting. Each crystal was relaxed beforehand in r²SCAN+rVV10 in VASP. The learned potential PET-MAD ranked its faces and endings, and with D3 chose the arrangement, and but for magnetic metals and some other magnets set the film's thinning and inner displacements and each slab's far face, which DFT holds as they are. r²SCAN+rVV10 in our DFT code (PAW, 480 eV, dipole correction) relaxed up to 6 Å on each side of the interface, and the same atoms of each slab alone, for up to three pairs of endings. The values are those of the pair with the highest work of separation less the cost of its two cuts, which is the potential's less what the bare slabs gain in DFT. Band edges are those of the unstrained bulk crystals in HSE06, plus any spin–orbit shift from r²SCAN in VASP, lined up by the atoms' potentials in each slab's middle, and followed to the interface along any field there.", "check_against_measurements": {"summary": "The barriers were compared with published measurements on 249 pairs, whatever face was measured and with a pair's two barriers related by its measured gap, and were 0.45 eV off for electrons and 0.53 for holes (root mean square), with the largest misses on wide gaps. Their differences between two substrates under one metal beat predicting none, though for electrons only narrowly without the gaps of over 5 eV, but those between two metals on one substrate didn't: they were 0.44 eV off against 0.38, though 70% of those measured at 0.2 eV or more had the right sign. The works were compared with those of 62 pairs, mostly from liquid drops on ceramics or glass and then raised by 28% (the median by which the solid metals' calculated surface energies exceed their liquids' measured surface tensions), and were 0.76 J/m² too high on average, most of all on nitrides, SiC and diamond, and their differences were worse than predicting none (1.04 against 0.54 J/m²). The dipole is unchecked. Where two metals' barriers were calculated to differ by 0.65 eV or more, the measured difference was typically a third of that, so a ranking of metals is the calculation's, and may not hold in real contacts. The 25 electron barriers that were calculated at 0.6 eV or less, with 1.5 eV or more for holes, were 0.5 eV too low on average. About a fifth of the library was added after this comparison: most of its magnets, ordered alloys and semimetals, every crystal of over 24 atoms, and those with Pr, Nd or a noble gas. Eleven electron barriers with those metals, seven of them Cr's, were then 0.77 eV off, or 0.43 without Cr on BN, which was 2.2 eV too low. Three more were stopped unfinished.", "properties": {"electron barrier": {"bar": "missed, with an error in a change of substrate of 0.63 eV, against a bar of 0.40 and 1.31 for predicting no change", "least_change_taken_as_resolved": "0.65 eV"}, "hole barrier": {"bar": "missed, with an error in a change of substrate of 0.80 eV, against a bar of 0.40 and 1.71 for predicting no change", "least_change_taken_as_resolved": "0.8 eV"}}, "failed": {"a barrier's change between two metals on one substrate": "an error of 0.44 eV, against a bar of 0.40 and 0.38 for predicting no change", "work of separation": "an error in a change of 1.04 J/m², against a bar of 0.45 and 0.54 for predicting no change"}}, "known_limit": "Against measurements of liquid metals on crystals with a gap, this method's works of separation did worse than predicting no change. They are those of ideal, clean faces, and can be many times the measured ones, above all on diamond, SiC and nitrides. Our DFT code often warns that a k-mesh, which is shifted off Γ, lacks the crystal's symmetry. For 107 bulk crystals with that warning, the HSE06 gaps were within 0.1 eV of VASP's. Its effect on the slabs is untested.", "warnings": ["The 4f electrons of Nd are held in the core, as for a trivalent atom, by pslibrary's PAW files with an added f projector that was set by agreement with VASP.", "Nothing tests how far the two crystals would react in time, or whether this interface could be grown. Other faces, endings or oxygen contents can give very different values."], "caution": "Some of these results are doubtful; see the notes after them.", "substrate": {"formula": "La2Hf2O7", "space_group": "Fd-3m", "lattice_lengths_A": [10.736, 10.736, 10.736], "face": "(110)", "cells_in_the_ending": 1, "outer_planes_before_relaxing": "O₂, LaHf at 0.3 Å, O₂ at 0.7 Å, La₂Hf₂O₆ at 2.2 Å (the cut goes through a plane of O₄, and leaves it partly filled, with O₂)", "on_the_relaxed_bare_face": "each element's outermost atom lies at a depth of 0.0 Å for O, 0.2 Å for La and 0.3 Å for Hf", "hse06_gap_eV": 5.9, "r2scan_rvv10_gap_without_spin_orbit_coupling_eV": 4.76, "spin_orbit_coupling_included": true, "bare_ionisation_energy_eV": 6.66, "bare_electron_affinity_eV": 0.76}, "film": {"formula": "NdZn", "space_group": "Pm-3m", "lattice_lengths_A": [3.652, 3.652, 3.652], "face": "(110)", "cells_in_the_ending": 1, "outer_planes_before_relaxing": "NdZn, NdZn at 2.6 Å", "on_the_relaxed_bare_face": "each element's outermost atom lies at a depth of 0.0 Å for Zn and 0.0 Å for Nd", "note": "The lattice lengths are the unstrained crystal's, and the bare levels the strained film's.", "bare_work_function_eV": 3.38}, "fit": "4 cells of NdZn(110) on 1 of La₂Hf₂O₇(110), with [001] along [1-10], in 81.5 Å² and 150 atoms; the film is strained by +3.9% and +3.9% in the plane and −3.8% along its normal", "values": {"electron_barrier_eV": 1.43, "hole_barrier_eV": 4.47, "work_of_separation_J_per_m2": 1.1, "shortest_distance_across_A": 2.31, "interface_dipole_eV": 1.19}, "standard_errors": {}, "definitions": {"electron_barrier_eV": "The substrate's conduction edge less the Fermi level.", "hole_barrier_eV": "The Fermi level less the substrate's valence edge.", "work_of_separation_J_per_m2": "The energy to part the interface into two relaxed slabs, with the film still strained.", "shortest_distance_across_A": "The shortest distance between an atom of the substrate and one of the film.", "interface_dipole_eV": "How far joining raises the film's levels against the substrate's, from where a common vacuum level puts them."}, "search": ["the learned potential PET-MAD, with D3's dispersion, relaxed 32 placings, and has a work of separation of 1.19 J/m² for this one", "La₂Hf₂O₇ ends, before relaxing and in one cell of its face, in O₂, LaHf at 0.3 Å, O₂ at 0.7 Å, La₂Hf₂O₆ at 2.2 Å (the cut goes through a plane of O₄, and leaves it partly filled, with O₂)", "NdZn ends, before relaxing and in one cell of its face, in NdZn, NdZn at 2.6 Å", "the potential has no spin, and was given La in place of Nd"], "other_endings": [], "bonding": "shortest distance across 2.31 Å (Nd–O, the film's atom first); contacts within 1.17 times their covalent radii and 0.7 Å of both atoms' shortest: Nd–O 4.9 per nm² at 2.31–2.52 Å, Zn–Hf 1.2 per nm² at 2.81 Å, Zn–La 1.2 per nm² at 2.99 Å", "structure": {"cell_A": [[7.592, 0.0, 0.0], [0.0, 10.736, 0.0], [0.0, 0.0, 46.08]], "symbols": "O O La Hf O O La La Hf Hf O O O O O O O O O O La La Hf Hf O O O O La La Hf Hf O O O O O O O O O O La La Hf Hf O O O O La La Hf Hf O O O O O O O O O O La La Hf Hf O O O O La La Hf Hf O O O O O O O O O O La La Hf Hf O O O O La La Hf Hf O O O O O O O O La Hf O O Nd Zn Nd Zn Nd Zn Nd Zn Nd Zn Nd Zn Nd Zn Nd Zn Nd Zn Nd Zn Nd Zn Nd Zn Nd Zn Nd Zn Nd Zn Nd Zn Nd Zn Nd Zn Nd Zn Nd Zn", "substrate_atoms": 110, "positions_from_the_learned_potential_A": [[5.9, 8.11, 7.07], [1.69, 8.11, 7.06], [3.79, 9.57, 7.27], [7.59, 9.23, 7.41], [1.48, 0.01, 7.63], [6.12, 0.01, 7.62], [1.92, 6.7, 9.04], [5.67, 6.7, 9.03], [1.8, 1.2, 9.23], [5.79, 1.2, 9.23], [3.79, 8.3, 9.09], [0.0, 5.51, 9.17], [0.0, 2.12, 9.16], [3.8, 0.72, 8.9], [0.0, 8.55, 9.22], [3.8, 5.18, 9.14], [1.58, 10.7, 10.73], [2.26, 2.7, 10.59], [5.34, 2.7, 10.59], [6.01, 10.7, 10.73], [7.59, 4.04, 10.89], [3.8, 9.26, 11.13], [7.59, 9.32, 11.12], [3.79, 4.1, 10.92], [6.01, 8.07, 11.4], [5.35, 5.36, 11.42], [2.24, 5.36, 11.41], [1.58, 8.07, 11.4], [5.69, 1.34, 12.94], [1.9, 1.34, 12.94], [5.69, 6.71, 12.94], [1.9, 6.71, 12.94], [7.59, 2.68, 12.94], [3.8, 10.74, 12.94], [3.8, 7.57, 12.94], [0.0, 5.85, 12.94], [3.8, 3.16, 12.94], [0.0, 10.26, 12.94], [5.35, 5.37, 14.49], [6.03, 8.05, 14.49], [1.56, 8.05, 14.49], [2.24, 5.37, 14.49], [3.8, 9.39, 14.83], [0.0, 4.03, 14.83], [3.8, 4.03, 14.83], [0.0, 9.39, 14.83], [2.24, 2.68, 15.17], [1.56, 10.74, 15.17], [6.03, 10.74, 15.17], [5.35, 2.68, 15.17], [1.9, 6.71, 16.73], [5.69, 6.71, 16.73], [1.9, 1.34, 16.73], [5.69, 1.34, 16.73], [3.8, 8.05, 16.73], [0.0, 5.37, 16.73], [0.0, 2.2, 16.73], [3.8, 0.48, 16.73], [0.0, 8.53, 16.73], [3.8, 4.89, 16.73], [1.56, 0.0, 18.29], [2.24, 2.68, 18.29], [5.35, 2.68, 18.29], [6.03, 0.0, 18.29], [0.0, 4.03, 18.63], [3.8, 9.39, 18.63], [0.0, 9.39, 18.63], [3.8, 4.03, 18.63], [6.03, 8.05, 18.97], [5.35, 5.37, 18.97], [2.24, 5.37, 18.97], [1.56, 8.05, 18.97], [5.68, 1.4, 20.44], [1.91, 1.4, 20.43], [5.71, 6.67, 20.5], [1.89, 6.67, 20.5], [7.59, 2.71, 20.6], [3.79, 0.04, 20.51], [3.8, 7.56, 20.55], [0.0, 5.87, 20.5], [3.8, 3.18, 20.59], [0.0, 10.29, 20.53], [5.38, 5.34, 22.06], [6.05, 8.04, 22.08], [1.54, 8.04, 22.08], [2.21, 5.34, 22.06], [3.79, 9.28, 22.28], [0.0, 4.02, 22.62], [3.8, 4.13, 22.57], [7.59, 9.35, 22.35], [2.27, 2.74, 23.01], [1.62, 10.72, 22.71], [5.98, 10.72, 22.7], [5.32, 2.75, 23.01], [1.92, 6.73, 24.28], [5.67, 6.73, 24.28], [1.83, 1.2, 24.2], [5.76, 1.2, 24.21], [3.8, 8.25, 24.31], [0.0, 5.51, 24.31], [0.0, 2.05, 24.35], [3.8, 0.63, 24.5], [0.0, 8.82, 24.33], [3.8, 5.25, 24.3], [1.54, 0.19, 26.06], [6.06, 0.2, 26.07], [3.79, 9.59, 26.16], [7.59, 9.39, 26.26], [5.92, 8.08, 26.44], [1.68, 8.08, 26.43], [5.7, 1.5, 39.02], [0.01, 9.55, 38.93], [5.7, 9.56, 36.4], [0.01, 1.52, 36.55], [5.7, 1.51, 33.87], [0.01, 9.56, 33.87], [5.71, 9.6, 31.49], [0.01, 1.46, 30.95], [5.79, 1.34, 28.3], [0.02, 9.63, 29.12], [5.7, 6.86, 39.02], [0.01, 4.18, 38.93], [5.7, 4.19, 36.4], [0.01, 6.88, 36.55], [5.7, 6.88, 33.87], [0.01, 4.19, 33.87], [5.71, 4.17, 31.26], [0.02, 6.95, 31.13], [5.73, 7.08, 28.52], [7.59, 4.19, 28.76], [1.9, 1.5, 39.02], [3.81, 9.55, 38.93], [1.91, 9.56, 36.4], [3.81, 1.52, 36.55], [1.9, 1.51, 33.87], [3.8, 9.56, 33.87], [1.9, 9.61, 31.49], [3.82, 1.47, 30.9], [1.8, 1.35, 28.29], [3.8, 9.75, 29.18], [1.9, 6.86, 39.02], [3.81, 4.18, 38.93], [1.91, 4.19, 36.4], [3.81, 6.88, 36.55], [1.9, 6.88, 33.87], [3.8, 4.19, 33.87], [1.91, 4.15, 31.25], [3.8, 6.92, 31.14], [1.87, 7.07, 28.51], [3.82, 4.17, 28.78]], "relaxed_positions_A": [[5.9, 8.11, 7.07], [1.69, 8.11, 7.06], [3.79, 9.57, 7.27], [7.59, 9.23, 7.41], [1.48, 0.01, 7.63], [6.12, 0.01, 7.62], [1.92, 6.7, 9.04], [5.67, 6.7, 9.03], [1.8, 1.2, 9.23], [5.79, 1.2, 9.23], [3.79, 8.3, 9.09], [0.0, 5.51, 9.17], [0.0, 2.12, 9.16], [3.8, 0.72, 8.9], [0.0, 8.55, 9.22], [3.8, 5.18, 9.14], [1.58, 10.7, 10.73], [2.26, 2.7, 10.59], [5.34, 2.7, 10.59], [6.01, 10.7, 10.73], [7.59, 4.04, 10.89], [3.8, 9.26, 11.13], [7.59, 9.32, 11.12], [3.79, 4.1, 10.92], [6.01, 8.07, 11.4], [5.35, 5.36, 11.42], [2.24, 5.36, 11.41], [1.58, 8.07, 11.4], [5.69, 1.34, 12.94], [1.9, 1.34, 12.94], [5.69, 6.71, 12.94], [1.9, 6.71, 12.94], [7.59, 2.68, 12.94], [3.8, 10.74, 12.94], [3.8, 7.57, 12.94], [0.0, 5.85, 12.94], [3.8, 3.16, 12.94], [0.0, 10.26, 12.94], [5.35, 5.37, 14.49], [6.03, 8.05, 14.49], [1.56, 8.05, 14.49], [2.24, 5.37, 14.49], [3.8, 9.39, 14.83], [0.0, 4.03, 14.83], [3.8, 4.03, 14.83], [0.0, 9.39, 14.83], [2.24, 2.68, 15.17], [1.56, 10.74, 15.17], [6.03, 10.74, 15.17], [5.35, 2.68, 15.17], [1.9, 6.71, 16.73], [5.69, 6.71, 16.73], [1.9, 1.34, 16.73], [5.69, 1.34, 16.73], [3.8, 8.05, 16.73], [0.0, 5.37, 16.73], [0.0, 2.2, 16.73], [3.8, 0.48, 16.73], [0.0, 8.53, 16.73], [3.8, 4.89, 16.73], [1.56, 0.0, 18.29], [2.24, 2.68, 18.29], [5.35, 2.68, 18.29], [6.03, 0.0, 18.29], [0.0, 4.03, 18.63], [3.8, 9.39, 18.63], [0.0, 9.39, 18.63], [3.8, 4.03, 18.63], [6.03, 8.05, 18.97], [5.35, 5.37, 18.97], [2.24, 5.37, 18.97], [1.56, 8.05, 18.97], [5.67, 1.4, 20.49], [1.92, 1.4, 20.49], [5.7, 6.67, 20.52], [1.89, 6.67, 20.52], [7.59, 2.71, 20.57], [3.8, 0.03, 20.51], [3.8, 7.57, 20.53], [0.0, 5.89, 20.47], [3.8, 3.17, 20.56], [0.0, 10.27, 20.53], [5.39, 5.32, 22.04], [6.04, 8.03, 22.09], [1.55, 8.03, 22.09], [2.2, 5.32, 22.04], [3.8, 9.31, 22.35], [0.0, 4.0, 22.62], [3.8, 4.12, 22.57], [7.59, 9.32, 22.37], [2.28, 2.71, 22.94], [1.59, 10.72, 22.72], [6.0, 10.72, 22.72], [5.31, 2.71, 22.94], [1.92, 6.71, 24.35], [5.67, 6.71, 24.35], [1.85, 1.21, 24.21], [5.75, 1.21, 24.21], [3.8, 8.2, 24.32], [0.0, 5.51, 24.27], [0.0, 2.03, 24.26], [3.8, 0.49, 24.35], [0.0, 8.74, 24.32], [3.8, 5.23, 24.27], [1.52, 0.2, 26.03], [6.08, 0.19, 26.03], [3.8, 9.59, 26.17], [7.59, 9.38, 26.25], [5.94, 8.06, 26.42], [1.65, 8.06, 26.42], [5.69, 1.5, 38.79], [0.01, 9.56, 38.7], [5.7, 9.57, 36.17], [0.01, 1.52, 36.32], [5.7, 1.52, 33.64], [0.0, 9.57, 33.64], [5.71, 9.63, 31.38], [0.0, 1.45, 30.86], [5.78, 1.38, 28.23], [0.0, 9.72, 29.04], [5.69, 6.87, 38.79], [0.01, 4.19, 38.7], [5.7, 4.2, 36.17], [0.01, 6.89, 36.32], [5.7, 6.89, 33.64], [0.0, 4.2, 33.64], [5.7, 4.18, 31.02], [0.0, 6.92, 31.09], [5.75, 7.17, 28.55], [7.59, 4.21, 28.62], [1.9, 1.5, 38.79], [3.8, 9.56, 38.7], [1.9, 9.57, 36.17], [3.81, 1.52, 36.32], [1.9, 1.52, 33.64], [3.8, 9.57, 33.64], [1.89, 9.63, 31.37], [3.8, 1.46, 30.86], [1.81, 1.38, 28.24], [3.8, 9.86, 29.15], [1.9, 6.87, 38.79], [3.8, 4.19, 38.7], [1.9, 4.2, 36.17], [3.81, 6.89, 36.32], [1.9, 6.89, 33.64], [3.8, 4.2, 33.64], [1.9, 4.18, 31.01], [3.8, 6.95, 31.13], [1.85, 7.17, 28.55], [3.8, 4.12, 28.55]], "largest_force_eV_per_A": 0.053}, "notes_on_the_results": {"warnings": ["La₂Hf₂O₇'s bare levels, and so the dipole, are those of its partly filled plane, and may be far from a real surface's. So may the line-up, where the crystals hardly bond."]}, "run_times": ["structure search with the learned potential PET-MAD and D3 (150 atoms): 348 s on 16 vCPUs (AMD EPYC).", "r²SCAN+rVV10 potentials and edges of a bulk crystal in our DFT code (22 atoms): 9 s on 16 vCPUs (AMD EPYC).", "HSE06 band edges of a bulk crystal in our DFT code (22 atoms): 20 s on 60 vCPUs (AMD EPYC).", "r²SCAN+rVV10 relaxation of a slab in our DFT code, 3 runs (40 to 150 atoms): 113 to 990 s each on 16 vCPUs (AMD EPYC, Intel Xeon).", "r²SCAN+rVV10 single point of a slab in our DFT code, 3 runs (40 to 150 atoms): 56 to 510 s each on 16 vCPUs (AMD EPYC, Intel Xeon)."]}